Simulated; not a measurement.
{"reaction": "Ga(CH3)3 + SiH2Cl2 → Ga(SiHCl2)(CH3)2 + CH4", "what": "Silylation in the gas: the SiHCl2 of SiH2Cl2 takes the place of CH3 on Ga, and that leaves with its H.", "about": "One reaction of two uncharged molecules in the gas. The first is a precursor for atomic layer or chemical vapour deposition, a fragment of one or the product of its earlier exchanges, and the other a co-reactant, etchant, by-product or radical that it may meet. Such reactions run where doses overlap, and are only analogues of those on a surface. The reaction was listed by rule, so the same pair may react faster in another way, and its molecules may never have been made. Each is taken as a monomer, though some, such as BH3 and many of Al's, dimerise. Formulas show which atoms are joined, and no multiple bonds.", "method": {"program": "PySCF 2.15.1, in Gaussian basis sets with density fitting. Elements beyond Kr have scalar-relativistic core potentials, and lighter ones no relativity.", "search": "The learned potential OrbMol-v2 searched each molecule's shapes, conformers and spins. It sought the path from random guesses with the bonds half made, and by drawing the free molecules together, and followed each saddle down on both sides. Isomers of one complex are taken to interconvert freely.", "structures": "The lowest few forms of each molecule and the lowest path's saddles were relaxed in ωB97X-D3(BJ), in def2-TZVP with def2-SVP on C and H. So were that path's intermediates, and the reactants' complex and the deepest one where the potential binds them by over 34 kJ/mol, in one whole spin. That functional also gave the harmonic vibrations (by finite differences), the dipoles, the Mayer bond orders and the Hirshfeld charges, whose free atoms are spherical, spin-restricted Hartree–Fock ones.", "energies": "Single points on those structures in def2-TZVPD, with no counterpoise correction. ωB97M-V is the main method, and each molecule has the spin that is lowest in it. Open shells are unrestricted, and so is a singlet saddle, pair's complex or molecule with a partly filled d shell, where ωB97X-D3(BJ) finds that lower. Those states were tested for stability only in that functional, from which the others start. The d⁰ molecules of Cr, Ru and Os were tested too, unless a doubt says otherwise, but are taken as open shells only where all four functionals prefer that by 8 kJ/mol or more, since exact exchange favours it. Other singlet molecules are restricted and untested. r²SCAN has no exact exchange, and usually puts barriers too low. Spin–orbit coupling is left out, but for the levels of free O, OH and halogen atoms, which are from separate first-order PBE0 runs in our DFT code.", "CCSD(T)": "On restricted Hartree–Fock orbitals with a frozen core, in def2-TZVPP, plus MP2's change on going to def2-QZVPP. It isn't extrapolated to a complete basis. Transition metals' outer s and p shells, and the d shells of Ga to Br and In to I, are correlated in these valence bases with no counterpoise correction, which overbinds their saddles and complexes (by up to 26 kJ/mol, or 39%, in a few tests in MP2).", "thermal_terms": "Ideal gases at 1 bar, of rigid rotors with unscaled harmonic vibrations, each in one conformer. The entropy of modes under about 100 cm⁻¹ is damped by Grimme's formula. All the methods share these terms.", "rates": "Transition-state theory from the free reactants over each saddle, with Eckart's tunnelling. That is in series with their meeting, as hard spheres 5 Å across, and with the products' parting, by detailed balance with such a meeting (or for a single product, with its falling apart at kT/h). They're forward rates, in the limit of high pressure, with any complex in a steady state. An error of 10 kJ/mol changes one eightfold at 300 °C. The shared entropies' error can be tenfold too, and isn't in the spread."}, "known_errors": ["Against measurements on small molecules, ωB97M-V missed three of our five marks. Its reaction enthalpies are off by 7 kJ/mol on average (8%) in 27 cases with no transition metal, which passed, and by 20 (24%) in 14 with one, which missed. Its 16 rates of abstraction are off threefold on average, which passed. Its 12 other rates are off twentyfold, and their changes between like cases by 106%, which missed. The worst are its only two of transition metals: Ti(NMe2)4 with NH3 is ten million times too slow, for no known reason, and Fe(CO)4 with H2, which changes spin, 20,000 times too fast. Its 20 activation energies are off by 7 kJ/mol (42%), which missed. In that order CCSD(T), which lacks that Ti case, is off by 6%, 16%, elevenfold, eightfold and 21%. Four more cases have no calculated rate. Nearly all the rates are of silanes and germanes, and none is of Mo, W, Ru, Rh or Ir, nor of an exchange between centres, a silylation, an addition to an oxo or a transfer of O.", "In 47 random cases with a rate, most of them small, a separate search from other random starts gave one over ten times higher in 1 (2%), by 300,000 times, and over ten times lower in 2.", "DFT refines only the potential's lowest saddle for a stage, unless that fails. "], "molecules": {"Ga(CH3)3": {"spin": "singlet", "reacting_bonds": ["Ga–C 1.97 Å, order 1.03"], "charges_e": ["Ga +0.52"], "dipole_D": 0.0, "symmetry_number": 6}, "SiH2Cl2": {"spin": "singlet", "reacting_bonds": ["H–Si 1.47 Å, order 0.94"], "dipole_D": 1.23, "symmetry_number": 2}, "Ga(SiHCl2)(CH3)2": {"spin": "singlet", "reacting_bonds": ["Ga–Si 2.40 Å, order 0.84"], "charges_e": ["Ga +0.44"], "dipole_D": 2.85, "symmetry_number": 1}, "CH4": {"spin": "singlet", "reacting_bonds": ["H–C 1.10 Å, order 1.00"], "dipole_D": 0.0, "symmetry_number": 12}}, "reaction_enthalpy_at_298_K_kJ_mol": {"ωB97M-V": -27.1, "PW6B95-D3(BJ)": -36.0, "PBE0-D3(BJ)": -38.2, "r²SCAN-D4": -33.8, "CCSD(T)": -25.5, "range": "12.7 kJ/mol, 40% of their mean size", "signs": "agree"}, "of_which_zero_point_kJ_mol": 4.2, "reaction_entropy_at_298_K_J_mol_K": -8.4, "ωB97M-V_reaction_free_energy_at_1_bar_kJ_mol": {"100 °C": -23.4, "200 °C": -21.6, "300 °C": -19.7, "400 °C": -17.6}, "paths": [{"whole_spin": "singlet", "tries": 128, "path": "The lowest found. A lower one may exist.", "stages": [{"saddle_between": "the reactants' complex and the products' complex, by descents on the potential, whose saddle is like this one", "imaginary_mode_cm-1": "1360i", "enthalpy_over_the_free_reactants_at_298_K_kJ_mol": {"ωB97M-V": 142.2, "PW6B95-D3(BJ)": 129.9, "PBE0-D3(BJ)": 112.9, "r²SCAN-D4": 109.7, "CCSD(T)": 138.2, "range": "32.5 kJ/mol, 26% of their mean size", "signs": "agree"}, "of_which_zero_point_kJ_mol": 1.1, "entropy_at_298_K_J_mol_K": -161.5, "parting": ["Ga–C 2.16 Å, order 0.62", "H–Si 1.83 Å, order 0.39"], "forming": ["Ga–Si 2.63 Å, order 0.38", "H–C 1.54 Å, order 0.32"], "other_bonds_between_the_two": ["Ga–H 1.68 Å, order 0.26"], "charge_on_the_first_reactants_atoms_e": 0.08, "structure_Å": "Ga 0.00 0.00 0.00; C 0.68 -1.83 0.01; H 1.74 -1.85 -0.30; H 0.11 -2.49 -0.67; H 0.62 -2.26 1.02; C -1.76 0.86 0.08; H -2.48 0.38 -0.60; H -2.17 0.80 1.10; H -1.67 1.92 -0.19; C 1.45 1.29 0.97; H 2.51 1.05 0.86; H 1.29 2.37 0.91; H 1.13 0.96 1.97; Cl 0.57 2.85 -2.78; Si 0.89 0.86 -2.33; H 0.02 0.09 -3.25; H 1.17 1.08 -0.53; Cl 2.82 0.36 -2.84"}]}], "rates": {"°C": [100, 200, 300, 400], "log10_rate_constant_cm3_per_molecule_and_s": {"ωB97M-V": [-34.2, -30.1, -27.3, -25.4], "PW6B95-D3(BJ)": [-32.4, -28.7, -26.2, -24.4], "PBE0-D3(BJ)": [-30.1, -26.9, -24.7, -23.1], "r²SCAN-D4": [-29.6, -26.5, -24.4, -22.9], "CCSD(T)": [-33.6, -29.7, -27.0, -25.1], "range": [4.6, 3.6, 2.9, 2.5]}, "ωB97M-V_log10_chance_per_collision": [-24.6, -20.6, -17.9, -16.0], "ωB97M-V_limited_at_300_°C_by": "a saddle", "ωB97M-V_tunnelling_factor_at_the_highest_saddle": [4.5, 2.3, 1.7, 1.5]}, "run_times": ["search over shapes, conformers and spins, with the learned potential OrbMol-v2, 4 runs (5 to 13 atoms): 9 to 29 s each on 4 vCPUs (AMD EPYC, Intel Xeon).", "ωB97X-D3(BJ) relaxations and vibrations, and single points in four functionals, in PySCF, 3 runs (5 to 13 atoms): 15 to 341 s each on 4 vCPUs (AMD EPYC, Intel Xeon).", "ωB97X-D3(BJ) relaxations and vibrations, and single points in four functionals, in PySCF (13 atoms): 1,085 s on 8 vCPUs (Intel Xeon).", "search for a reaction's path, with the learned potential OrbMol-v2, 2 runs (18 atoms): 576 to 589 s each on 16 vCPUs (AMD EPYC).", "ωB97X-D3(BJ) saddle search and vibrations, and single points in four functionals, in PySCF (18 atoms): 999 s on 8 vCPUs (AMD EPYC).", "CCSD(T) in a triple-zeta basis, and MP2 in that and a quadruple-zeta one, in PySCF (18 atoms): 3,712 s on 32 vCPUs (AMD EPYC).", "CCSD(T) in a triple-zeta basis, and MP2 in that and a quadruple-zeta one, in PySCF (13 atoms): 567 s on 8 vCPUs (Intel Xeon).", "CCSD(T) in a triple-zeta basis, and MP2 in that and a quadruple-zeta one, in PySCF, 2 runs (5 atoms): 7 to 63 s each on 4 vCPUs (AMD EPYC).", "CCSD(T) in a triple-zeta basis, and MP2 in that and a quadruple-zeta one, in PySCF (13 atoms): 1,342 s on 16 vCPUs (AMD EPYC)."]}